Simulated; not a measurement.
{"formula": "CaY2Se4", "space_group": "Pnma", "property": "effective masses", "method": {"name": "r²SCAN+rVV10 without spin–orbit coupling or phonons, as the bare bands' conductivity masses, averaged over each edge's carriers at 300 K", "program": "The DFT code and BoltzTraP2 26.3.1", "known_error": "In our tests against HSE06 with spin–orbit coupling, r²SCAN's mean masses were 8% off for the electrons of 12 semiconductors and 13% off for the holes of nine, which were mostly too light."}, "notes": ["A carrier's mass is the harmonic mean over directions.", "The distance to the next band is the least at one k-point, among the states within 0.1 eV of the edge.", "The remaining notes are on the crystal's structure and ground state.", "The gap in r²SCAN+rVV10 is typically 20 to 30% too narrow, by our tests."], "caution": "The crystal's structure or ground state is in some doubt; see the notes after the results.", "values": {"electron_mass_mₑ": 0.47, "electron_masses_by_direction_mₑ": {"along b": 0.26, "along a": 0.58, "along c": 1.2}, "electron_density_of_states_mass_mₑ": 0.57, "effective_density_of_conduction_states_at_300_K_per_cm3": 1.1e+19, "conduction_bottom_at": "Γ", "distance_to_the_next_conduction_band_eV": 0.17, "hole_mass_mₑ": 0.64, "hole_masses_by_direction_mₑ": {"along c": 0.29, "along a": 1.2, "along b": 2.3}, "hole_density_of_states_mass_mₑ": 1.0, "effective_density_of_valence_states_at_300_K_per_cm3": 2.7e+19, "valence_top_at": "Γ", "distance_to_the_next_valence_band_eV": 0.16}, "structure": {"cell": {"a": 13.46, "b": 4.038, "c": 13.689}, "sites": [["Ca", "4c", 0.13, 0.25, 0.0837], ["Y", "4c", 0.3525, 0.25, 0.2993], ["Y", "4c", 0.3924, 0.25, 0.9187], ["Se", "4c", 0.029, 0.25, 0.8844], ["Se", "4c", 0.2436, 0.25, 0.4779], ["Se", "4c", 0.2844, 0.25, 0.7374], ["Se", "4c", 0.4652, 0.25, 0.1195]], "relaxed_in": "r²SCAN+rVV10", "starting_structure": "a guess, made by putting other elements into another crystal's structure, and relaxing or resizing it with learned potentials"}, "ground_state": {"method": "r²SCAN+rVV10", "program": "dft", "energy_above_hull_meV_per_atom": 0, "magnetic_order": "none"}, "notes_on_the_results": {"notes": ["The remaining notes are on the crystal's structure and ground state.", "Only estimates put some other structures of this formula higher, so one may still be lower. They rest partly on stored DFT results in the DFT code's r²SCAN, shifted by a fit to the scale of the DFT code's r²SCAN+rVV10, and partly on a structure that a learned potential relaxed, and DFT didn't."]}, "run_times": {"this_property": ["r²SCAN+rVV10 single point with band energies, 6 runs (28 atoms, 12 k-points): from 34 s (bands at 24 k-points) to 9.6 min (bands at 320 k-points) on 16 vCPUs, summing to 23 min.", "r²SCAN+rVV10 single point with band energies (28 atoms, 12 k-points, bands at 1 k-point): 48 s on 4 vCPUs (Intel Xeon).", "BoltzTraP2, band interpolation and Boltzmann transport (28 atoms, 9 bands, 597 irreducible k-points): 15 s on 4 vCPUs (AMD EPYC).", "Together these used 6.2 vCPU-hours."]}}